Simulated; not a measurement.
{"formula": "MgH4S2I2", "space_group": "Cmm2", "property": "band gap", "method": {"name": "HSE06, without phonons or spin–orbit coupling, but for the values that name the coupling", "program": "dft", "known_error": "In our tests on crystals other than halides to which it gave 4 to 6 eV, HSE06 missed 14 measured band gaps by 0.4 eV on average, nearly always too narrow, and 28 edges of absorption by as much, either way."}, "notes": ["The change that spin–orbit coupling makes to the gap is from HSE06 made self-consistent with it.", "Coordinates of k are in the reciprocal axes of the conventional cell."], "structure": {"cell": {"a": 9.049, "b": 10.057, "c": 4.113}, "sites": [["Mg", "2a", 0, 0, 0], ["H", "8f", 0.1732, 0.4024, 0.1466], ["S", "4d", 0.2891, 0, 0.9356], ["I", "4e", 0, 0.2041, 0.4909]], "relaxed_in": "r²SCAN+rVV10", "starting_structure": "a guess, made by putting other elements into another crystal's structure, and relaxing or resizing it with learned potentials"}, "values": {"band_gap_eV": 4.75, "gap_type": "indirect, but nearly direct", "valence_top_at": "Γ", "conduction_bottom_at": "zone-boundary point k = (0, 1, 0.5)", "least_direct_gap_eV": 4.76, "least_direct_gap_at": "Γ", "band_gap_with_spin_orbit_eV": 4.55, "least_direct_gap_with_spin_orbit_eV": 4.57}, "ground_state": {"method": "r²SCAN+rVV10", "program": "dft", "energy_above_hull_meV_per_atom": 0, "band_gap_eV": 4.24, "band_gap_with_spin_orbit_eV": 4.07, "magnetic_order": "none"}, "notes_on_the_results": {"notes": ["The remaining notes are on the crystal's structure and ground state.", "The crystal's relaxation began in space group P1 with 9 atoms in the primitive cell, and ended within 0.03 Å of the higher symmetry of space group Cmm2."]}, "run_times": {"this_property": ["HSE06 single point with band energies, 2 runs (9 atoms): 10 s (24 k-points, bands at 2 k-points) and 14 s (32 k-points, bands at 6 k-points) on 16 vCPUs (AMD EPYC).", "HSE06+SOC single point with band energies (9 atoms, 24 k-points, bands at 2 k-points): 60 s on 16 vCPUs (AMD EPYC).", "Together these used 22 vCPU-minutes."]}}